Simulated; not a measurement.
{"formula": "Sr3EuZr4O12", "space_group": "Pm", "property": "magnetic ground state among collinear orders", "method": {"name": "r²SCAN", "program": "dft", "known_error": "On compounds whose moments are Eu's in our tests, it told rightly whether a magnet has a net moment or is an antiferromagnet in 40 of 65, gave a net moment to 25 of the 51 antiferromagnets, and gave moments to all 6 that have no magnetic order. Its competing phases and elements may have used any of our builds. Put on one zero, their energies agreed within 0.13 meV per atom in nine of ten, but about one magnetic run in fifty ended in another state."}, "notes": ["The moments are spins alone, and a site's is that within a sphere whose radius is about 0.4 of its atom's shortest bond.", "r²SCAN can make the volume of a compound of divalent Eu 5% too small.", "r²SCAN puts europium's filled 4f states too high, so the real gap may be much wider than r²SCAN's."], "caution": "Some of these results are doubtful; see the notes after them.", "structure": {"cell": {"a": 5.782, "b": 8.197, "c": 5.841, "beta": 90.01}, "sites": [["Sr", "1a", 0, 0, 0], ["Sr", "1a", 0.4857, 0, 0.4982], ["Sr", "1b", 0.5003, 0.5, 0.5637], ["Eu", "1b", 0.9828, 0.5, 0.0706], ["Zr", "2c", 0.4921, 0.2506, 0.0309], ["Zr", "2c", 0.9938, 0.2505, 0.5319], ["O", "1a", 0.5687, 0, 0.0486], ["O", "1a", 0.917, 0, 0.5516], ["O", "1b", 0.0702, 0.5, 0.5074], ["O", "1b", 0.4103, 0.5, 0.0118], ["O", "2c", 0.2075, 0.2094, 0.2451], ["O", "2c", 0.2814, 0.2103, 0.7432], ["O", "2c", 0.7084, 0.2914, 0.3152], ["O", "2c", 0.781, 0.2934, 0.8181]], "relaxed_in": "r²SCAN", "starting_structure": "a guess, made by putting other elements into another crystal's structure, and relaxing or resizing it with learned potentials"}, "values": {"magnetic_order": "ferromagnetic", "kind_of_order_is_decided_in_this_method": false, "net_moment_μB_per_formula_unit": 7.0, "magnetisation_T": 0.29, "site_moments_μB": {"Eu": 6.69}, "list_of_orders": [{"order": "spins opposed in none of the Eu–Eu pairs at 5.78 Å, none at 5.84 Å and all at 8.20 Å", "energy_meV_per_magnetic_atom": -0.2}, {"order": "parallel spins", "energy_meV_per_magnetic_atom": 0}, {"order": "spins opposed in none of the Eu–Eu pairs at 5.78 Å, all at 5.84 Å and all at 8.20 Å", "energy_meV_per_magnetic_atom": 0.3}, {"order": "spins opposed in all of the Eu–Eu pairs at 5.78 Å, none at 5.84 Å and all at 8.20 Å", "energy_meV_per_magnetic_atom": 0.4}]}, "ground_state": {"method": "r²SCAN", "program": "dft", "energy_above_hull_meV_per_atom": 1}, "notes_on_the_results": {"notes": ["By their coarse meshes of k-points, the list's energies can be several meV off.", "The lowest orders that were compared lie within 1 meV per magnetic atom of each other, so in this method the crystal would order only below about 10 K, if at all, unless other pairs of spins couple more strongly.", "The magnetic order is undecided, since the lowest states are too close to rank with confidence. One of them has opposed spins and no net moment, and the values are for another.", "No state is clearly lower than this one, of those found from eight collinear starts. The list's distances and energies, per Eu, are from rougher runs with fewer k-points, on the structure relaxed from parallel spins. With the full k-points, and relaxed only where that promised a gain, the best other state lies 0.2 meV per Eu lower. That is so slight that parallel spins are shown by convention. The list leaves out further states, from +0.5 up."]}}